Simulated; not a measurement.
{"material": "Fm-3m Cu(100) on I4mm Pb₂ZrTiO₆(110) [perovskite (100)]", "family": "metals on semiconductors and insulators", "design": {"substrate": "Pb2ZrTiO6", "film": "Cu", "fit": 1}, "method": "One abrupt interface between two stoichiometric slabs in vacuum, at 0 K, with the film strained to the substrate. Indices are on the axes of each space group's standard setting. Each crystal was relaxed beforehand in r²SCAN+rVV10 in VASP. The learned potential PET-MAD ranked its faces and endings, and with D3 chose the arrangement, and but for magnetic metals and some other magnets set the film's thinning and inner displacements and each slab's far face, which DFT holds as they are. r²SCAN+rVV10 in our DFT code (PAW, 480 eV, dipole correction) relaxed up to 6 Å on each side of the interface, and the same atoms of each slab alone, for up to three pairs of endings. The values are those of the pair with the highest work of separation less the cost of its two cuts, which is the potential's less what the bare slabs gain in DFT. Band edges are those of the unstrained bulk crystals in HSE06, plus any spin–orbit shift, lined up by the atoms' potentials in each slab's middle, and followed to the interface along any field there. The spin–orbit shifts of Pb₂ZrTiO₆ are HSE06's own, on that build. They're how far the whole zone's edges move, against the mean potential, when the coupling is turned on.", "check_against_measurements": {"summary": "The barriers were compared with published measurements on 249 pairs, whatever face was measured and with a pair's two barriers related by its measured gap, and were 0.45 eV off for electrons and 0.53 for holes (root mean square), with the largest misses on wide gaps. Their differences between two substrates under one metal beat predicting none, though for electrons only narrowly without the gaps of over 5 eV, but those between two metals on one substrate didn't: they were 0.44 eV off against 0.38, though 70% of those measured at 0.2 eV or more had the right sign. The works were compared with those of 62 pairs, mostly from liquid drops on ceramics or glass and then raised by 28% (the median by which the solid metals' calculated surface energies exceed their liquids' measured surface tensions), and were 0.76 J/m² too high on average, most of all on nitrides, SiC and diamond, and their differences were worse than predicting none (1.04 against 0.54 J/m²). The dipole is unchecked. Where two metals' barriers were calculated to differ by 0.65 eV or more, the measured difference was typically a third of that, so a ranking of metals is the calculation's, and may not hold in real contacts. The 25 electron barriers that were calculated at 0.6 eV or less, with 1.5 eV or more for holes, were 0.5 eV too low on average. About a fifth of the library was added after this comparison: most of its magnets, ordered alloys and semimetals, every crystal of over 24 atoms, and those with Pr, Nd or a noble gas. Eleven electron barriers with those metals, seven of them Cr's, were then 0.77 eV off, or 0.43 without Cr on BN, which was 2.2 eV too low. Three more were stopped unfinished.", "properties": {"electron barrier": {"bar": "missed, with an error in a change of substrate of 0.63 eV, against a bar of 0.40 and 1.31 for predicting no change", "least_change_taken_as_resolved": "0.65 eV"}, "hole barrier": {"bar": "missed, with an error in a change of substrate of 0.80 eV, against a bar of 0.40 and 1.71 for predicting no change", "least_change_taken_as_resolved": "0.8 eV"}}, "failed": {"a barrier's change between two metals on one substrate": "an error of 0.44 eV, against a bar of 0.40 and 0.38 for predicting no change", "work of separation": "an error in a change of 1.04 J/m², against a bar of 0.45 and 0.54 for predicting no change"}}, "known_limit": "Against measurements of liquid metals on crystals with a gap, this method's works of separation did worse than predicting no change. They are those of ideal, clean faces, and can be many times the measured ones, above all on diamond, SiC and nitrides. Our DFT code often warns that a k-mesh, which is shifted off Γ, lacks the crystal's symmetry. For 107 bulk crystals with that warning, the HSE06 gaps were within 0.1 eV of VASP's. Its effect on the slabs is untested.", "warnings": ["Pb₂ZrTiO₆ is a small ordered cell, which stands for a crystal whose mixed atoms are usually disordered. Its gap and band edges may differ from a random one's by a few tenths of an eV.", "Nothing tests how far the two crystals would react in time, or whether this interface could be grown. Other faces, endings or oxygen contents can give very different values."], "caution": "Some of these results are doubtful; see the notes after them.", "substrate": {"formula": "Pb2ZrTiO6", "space_group": "I4mm", "lattice_lengths_A": [5.683, 5.683, 8.287], "face": "(110)", "cells_in_the_ending": 1, "outer_planes_before_relaxing": "ZrTiO₄, Pb₂O₂ at 2.0 Å", "on_the_relaxed_bare_face": "each element's outermost atom lies at a depth of 0.0 Å for O, 0.1 Å for Zr, 0.2 Å for Ti and 1.7 Å for Pb", "hse06_gap_eV": 3.11, "r2scan_rvv10_gap_without_spin_orbit_coupling_eV": 2.58, "spin_orbit_coupling_included": true, "bare_ionisation_energy_eV": 5.82, "bare_electron_affinity_eV": 2.71}, "film": {"formula": "Cu", "space_group": "Fm-3m", "lattice_lengths_A": [3.569, 3.569, 3.569], "face": "(100)", "cells_in_the_ending": 1, "outer_planes_before_relaxing": "Cu, Cu at 1.8 Å", "note": "The lattice lengths are the unstrained crystal's, and the bare levels the strained film's.", "bare_work_function_eV": 4.63}, "fit": "5 cells of Cu(100) on 1 of Pb₂ZrTiO₆(110), with [031] along [1-11], in 33.3 Å² and 85 atoms; the film is strained by +3.8% and +0.7% in the plane and −3.3% along its normal", "values": {"electron_barrier_eV": 0.34, "hole_barrier_eV": 2.77, "work_of_separation_J_per_m2": 1.4, "shortest_distance_across_A": 2.06, "interface_dipole_eV": 1.58}, "standard_errors": {}, "definitions": {"electron_barrier_eV": "The substrate's conduction edge less the Fermi level.", "hole_barrier_eV": "The Fermi level less the substrate's valence edge.", "work_of_separation_J_per_m2": "The energy to part the interface into two relaxed slabs, with the film still strained.", "shortest_distance_across_A": "The shortest distance between an atom of the substrate and one of the film.", "interface_dipole_eV": "How far joining raises the film's levels against the substrate's, from where a common vacuum level puts them."}, "search": ["the learned potential PET-MAD, with D3's dispersion, relaxed 32 placings of 2 pairs of endings, and has a work of separation of 1.61 J/m² for this one", "Pb₂ZrTiO₆ ends, before relaxing and in one cell of its face, in ZrTiO₄, Pb₂O₂ at 2.0 Å", "Pb₂ZrTiO₆'s indices are on its ordered cell's axes, and its (110) is the (100) face of its parent perovskite"], "other_endings": ["in the same DFT with Pb₂ZrTiO₆ ending in Pb₂O₂, ZrTiO₄ at 2.1 Å, which ranks 0.41 J/m² behind: electron barrier 0.79 eV, hole barrier 2.32 eV, dipole +1.36 eV and work of separation 0.99 J/m², with a bare ionisation energy of 5.59 eV for Pb₂ZrTiO₆ and Cu–O nearest across (its joined cell's furthest atom, of O, moved 0.54 Å)"], "bonding": "shortest distance across 2.06 Å (Cu–O, the film's atom first); contacts within 1.17 times their covalent radii and 0.7 Å of both atoms' shortest: Cu–O 12.0 per nm² at 2.06–2.11 Å, Cu–Zr 3.0 per nm² at 2.57 Å", "structure": {"cell_A": [[5.772, 0.0, 0.0], [-0.177, 5.769, 0.0], [0.0, 0.0, 44.8]], "symbols": "O Pb Pb O Zr Ti O O O O O Pb Pb O Zr Ti O O O O O Pb Pb O Zr Ti O O O O O Pb Pb O Zr Ti O O O O O Pb Pb O Zr Ti O O O O Cu Cu Cu Cu Cu Cu Cu Cu Cu Cu Cu Cu Cu Cu Cu Cu Cu Cu Cu Cu Cu Cu Cu Cu Cu Cu Cu Cu Cu Cu Cu Cu Cu Cu Cu", "substrate_atoms": 50, "positions_from_the_learned_potential_A": [[4.8, 1.56, 7.2], [4.1, 3.86, 7.3], [1.29, 1.42, 7.23], [1.71, 3.7, 7.33], [4.5, 1.13, 9.2], [1.47, 4.09, 9.15], [3.43, 2.86, 9.25], [-0.03, 5.16, 9.09], [2.82, 5.53, 9.12], [0.63, 2.26, 9.3], [1.75, 3.92, 11.17], [1.43, 1.33, 11.31], [4.19, 4.09, 11.26], [4.72, 1.11, 11.29], [1.51, 4.14, 13.24], [4.49, 1.24, 13.24], [0.11, 5.5, 13.24], [3.18, 2.52, 13.24], [0.28, 2.45, 13.24], [3.16, 5.42, 13.24], [4.69, 1.05, 15.2], [4.25, 4.28, 15.25], [1.45, 1.39, 15.25], [1.72, 3.93, 15.31], [4.48, 1.25, 17.26], [1.52, 4.12, 17.26], [3.08, 2.61, 17.26], [0.2, 5.4, 17.26], [3.07, 5.33, 17.26], [0.36, 2.53, 17.26], [1.72, 3.93, 19.21], [1.45, 1.39, 19.27], [4.25, 4.28, 19.27], [4.69, 1.05, 19.33], [1.53, 4.13, 21.26], [4.48, 1.25, 21.27], [0.08, 5.45, 21.34], [3.2, 2.54, 21.28], [0.29, 2.43, 21.28], [3.12, 5.46, 21.29], [4.68, 1.07, 23.28], [4.37, 4.3, 23.3], [1.45, 1.32, 23.29], [1.65, 3.93, 23.33], [4.48, 1.28, 25.31], [1.53, 4.11, 25.19], [3.27, 2.89, 25.29], [-0.03, 5.18, 25.27], [2.74, 5.62, 25.29], [0.51, 2.4, 25.3], [5.62, 4.62, 37.6], [5.1, 2.89, 35.94], [5.63, 4.62, 34.21], [5.1, 2.89, 32.52], [-0.13, 4.65, 30.85], [5.14, 3.04, 29.12], [5.59, 4.8, 27.28], [1.08, 2.31, 37.6], [0.55, 0.58, 35.94], [1.08, 2.31, 34.21], [0.56, 0.58, 32.52], [1.05, 2.33, 30.83], [0.68, 0.52, 29.13], [0.93, 2.3, 27.3], [3.35, 3.47, 37.6], [2.83, 1.74, 35.94], [3.35, 3.47, 34.21], [2.83, 1.74, 32.52], [3.34, 3.44, 30.85], [2.71, 1.8, 29.13], [3.36, 3.32, 27.29], [4.58, 1.16, 37.6], [3.88, 5.2, 35.94], [4.58, 1.16, 34.21], [3.88, 5.2, 32.52], [4.58, 1.16, 30.74], [3.84, 5.06, 29.13], [4.58, 1.16, 27.89], [2.3, 0.01, 37.6], [1.6, 4.04, 35.94], [2.31, 0.01, 34.21], [1.6, 4.05, 32.52], [2.16, 5.76, 30.83], [1.6, 4.04, 28.99], [2.46, 0.02, 27.32]], "relaxed_positions_A": [[4.8, 1.56, 7.2], [4.1, 3.86, 7.3], [1.29, 1.42, 7.23], [1.71, 3.7, 7.33], [4.5, 1.13, 9.2], [1.47, 4.09, 9.15], [3.43, 2.86, 9.25], [-0.03, 5.16, 9.09], [2.82, 5.53, 9.12], [0.63, 2.26, 9.3], [1.75, 3.92, 11.17], [1.43, 1.33, 11.31], [4.19, 4.09, 11.26], [4.72, 1.11, 11.29], [1.51, 4.14, 13.24], [4.49, 1.24, 13.24], [0.11, 5.5, 13.24], [3.18, 2.52, 13.24], [0.28, 2.45, 13.24], [3.16, 5.42, 13.24], [4.69, 1.05, 15.2], [4.25, 4.28, 15.25], [1.45, 1.39, 15.25], [1.72, 3.93, 15.31], [4.48, 1.25, 17.26], [1.52, 4.12, 17.26], [3.08, 2.61, 17.26], [0.2, 5.4, 17.26], [3.07, 5.33, 17.26], [0.36, 2.53, 17.26], [1.72, 3.93, 19.21], [1.45, 1.39, 19.27], [4.25, 4.28, 19.27], [4.69, 1.05, 19.33], [1.52, 4.13, 21.26], [4.49, 1.24, 21.28], [0.1, 5.48, 21.31], [3.19, 2.52, 21.28], [0.28, 2.44, 21.26], [3.13, 5.45, 21.26], [4.69, 1.08, 23.28], [4.33, 4.26, 23.35], [1.46, 1.32, 23.29], [1.67, 3.92, 23.33], [4.48, 1.28, 25.32], [1.52, 4.11, 25.19], [3.29, 2.9, 25.3], [-0.04, 5.16, 25.28], [2.72, 5.64, 25.28], [0.52, 2.4, 25.3], [5.62, 4.63, 37.66], [5.1, 2.89, 36.0], [5.62, 4.63, 34.27], [5.1, 2.89, 32.58], [-0.13, 4.65, 30.88], [5.12, 3.03, 29.14], [5.58, 4.8, 27.31], [1.07, 2.32, 37.66], [0.55, 0.59, 36.0], [1.08, 2.32, 34.27], [0.55, 0.59, 32.58], [1.05, 2.34, 30.86], [0.67, 0.54, 29.15], [0.94, 2.3, 27.32], [3.35, 3.47, 37.66], [2.82, 1.74, 36.0], [3.35, 3.47, 34.27], [2.82, 1.74, 32.58], [3.33, 3.45, 30.88], [2.72, 1.8, 29.15], [3.34, 3.33, 27.31], [4.57, 1.16, 37.66], [3.87, 5.2, 36.0], [4.57, 1.16, 34.27], [3.87, 5.2, 32.58], [4.58, 1.17, 30.79], [3.84, 5.07, 29.15], [4.58, 1.16, 27.89], [2.3, 0.01, 37.66], [1.6, 4.05, 36.0], [2.3, 0.01, 34.27], [1.6, 4.05, 32.58], [2.15, 5.76, 30.86], [1.59, 4.05, 29.0], [2.46, 0.02, 27.33]], "largest_force_eV_per_A": 0.014}, "notes_on_the_results": {"warnings": ["The comparison with measurements had no search of the whole zone, and took every spin–orbit shift from r²SCAN, so it doesn't test how the edges of Pb₂ZrTiO₆ are found here."]}, "run_times": ["structure search with the learned potential PET-MAD and D3 (85 atoms): 189 s on 16 vCPUs (AMD EPYC).", "r²SCAN+rVV10 potentials and edges of a bulk crystal in our DFT code (10 atoms): 7 s on 16 vCPUs (AMD EPYC).", "HSE06 band edges of a bulk crystal in our DFT code (10 atoms): 39 s on 16 vCPUs (Intel Xeon).", "r²SCAN+rVV10 relaxation of a slab in our DFT code, 5 runs (35 to 85 atoms): 46 to 1,362 s each on 16 vCPUs (AMD EPYC).", "r²SCAN+rVV10 single point of a slab in our DFT code, 5 runs (35 to 85 atoms): 35 to 263 s each on 16 vCPUs (AMD EPYC).", "HSE06 band edges of Pb₂ZrTiO₆, at listed points and over the zone, in our DFT code (10 atoms): 21 s on 16 vCPUs (AMD EPYC).", "HSE06 band edges of Pb₂ZrTiO₆ over the zone, without and with spin–orbit coupling, each started from r²SCAN, in our DFT code (10 atoms): 351 s on 16 vCPUs (Intel Xeon)."]}